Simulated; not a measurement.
{"title": "A radical breaks one of a surface atom's bonds (the etchant: H; the surface: 4H-SiC(000-1), with one F on each top C atom; the site: 1; the bond: to *Si (a back bond); the atom's end groups: F₂; the atom's bonds to the solid: 2; the atom that the radical attacks: the reacting one; the earlier steps: 1 × F₂)", "sort": "a radical breaks one of a surface atom's bonds", "series": [{"series": "A radical breaks one of a surface atom's bonds (the surface: 4H-SiC(000-1), with one F on each top C atom; the site: 1; the bond: to *Si (a back bond); the atom's end groups: F₂; the atom's bonds to the solid: 2; the atom that the radical attacks: the reacting one; the earlier steps: 1 × F₂)", "what_changes": "the etchant", "here": "H"}, {"series": "A radical breaks one of a surface atom's bonds (the etchant: H; the atom's end groups: F₂; the atom's bonds to the solid: 2; the atom that the radical attacks: the reacting one; the earlier steps: 1 × F₂; the kind of bond: one to the solid)", "what_changes": "the surface and its site, and where an atom has unlike bonds the one that breaks", "here": "4H-SiC(000-1), with one F on each top C atom; site 1; (*Si)₂CF₂; bond to *Si (a back bond)"}, {"series": "A radical breaks one of a surface atom's bonds (the etchant: H; the surface: 4H-SiC(000-1), with one F on each top C atom; the site: 1; the atom's end groups at first: F; the atom that the radical attacks: the reacting one; the kind of bond: one to the solid; the earlier steps' gas: F₂)", "what_changes": "the number of earlier steps on that atom", "here": "1, (*Si)₂CF₂, bond to *Si (a back bond)"}], "method": "The structures were to be converged with r²SCAN+rVV10 on a slab, in VASP 6.6.1, after any search for them with a learned potential.", "no_result": "An earlier step's product didn't relax, or didn't hold together, in DFT. ", "run_times": ["r²SCAN+rVV10 relaxation in VASP, with the learned potential PET-MAD choosing the steps (120 atoms): 377 s on 16 vCPUs (AMD EPYC).", "r²SCAN+rVV10 single point in VASP, after a rough start in RPBE, 3 runs (120 to 122 atoms): 210 to 1,023 s each on 32 vCPUs (AMD EPYC).", "search for the lowest product with the learned potential PET-MAD and D3(BJ) (122 atoms): 343 s on 16 vCPUs (AMD EPYC).", "r²SCAN+rVV10 relaxation in VASP, with the learned potential PET-MAD choosing the steps, 2 runs (120 to 122 atoms): 251 to 548 s each on 32 vCPUs (AMD EPYC).", "r²SCAN+rVV10 relaxation of a molecule in VASP, with the learned potential PET-MAD choosing the steps (2 atoms): 123 s on 8 vCPUs (AMD EPYC).", "r²SCAN+rVV10 single point of a molecule in VASP, after a rough start in RPBE (2 atoms): 95 s on 8 vCPUs (AMD EPYC)."]}